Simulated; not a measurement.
{"series": "Adsorption of RuCp2 on NHx-ended silicon nitride", "what_changes": "its form and face", "about": "These values are gathered from the members' own records, and the series may have further members that aren't given here. A pair of members is compared in the methods that have both. The methods disagree on it if two put it in opposite orders, each by more than any stated margin, and it's otherwise too close to tell if one is within that margin. Signs are counted likewise. A percentage is null where the mean size is within the margin. Agreement between methods doesn't show that they're right.", "quantities": [{"quantity": "adsorption energy, in eV", "methods_and_checks": ["Plane-wave PAW DFT, with one adsorbate in a periodic slab's cell. A learned potential proposed the poses, r²SCAN+rVV10 relaxed the best, and the other functionals took its lowest structure, which they relaxed again on metals and left as it was elsewhere, so another form may be lower in them. Each value is for the lowest structure found in which the adsorbate stays whole, counted from the clean slab and the free adsorbate, and is negative for binding. A member that reacted in every start, or in effect in its lowest structure, is missing. Reactions weren't searched for and no barrier was calculated, so a member with no remark on a lower product may be only metastable too. Members can also differ in their cell, as each one's coverage shows, and unlike surfaces in their slab's thickness and in how fully they're ended."], "members": [{"member": "β-Si₃N₄(0001) with 6.0 NH₂ and 6.0 NH per nm²", "note": "0.7 per nm²; no bond to the surface; its class is unchecked against measurements", "r²SCAN+rVV10": -0.56, "rev-vdW-DF2": -0.47, "RPBE-D3": -0.57, "HSE06-D3": -0.62, "ωB97M-V": -0.62}, {"member": "β-Si₃N₄(10-10) with 4.5 NH₂ and 4.5 NH per nm²", "note": "0.8 per nm²; no bond to the surface; its class is unchecked against measurements", "r²SCAN+rVV10": -0.86, "rev-vdW-DF2": -0.73, "RPBE-D3": -0.88, "HSE06-D3": -0.97, "ωB97M-V": -1.0}, {"member": "amorphous Si₃N₄ with 4.3 NH₂ and 4.3 NH per nm²", "note": "0.9 per nm²; no bond to the surface; counted from a metastable form of the clean slab; its class is unchecked against measurements", "r²SCAN+rVV10": -0.79, "rev-vdW-DF2": -0.67, "RPBE-D3": -0.8, "HSE06-D3": -0.87, "ωB97M-V": -0.87}], "agreement": {"margin": 0.05, "all methods": {"on_each_member's_sign": {"agree": 3, "disagree": 0}, "on_each_pair's_order": {"agree": 3, "disagree": 0}}, "rev-vdW-DF2 against r²SCAN+rVV10": {"on_each_member's_sign": {"agree": 3, "disagree": 0}, "on_each_pair's_order": {"agree": 3, "disagree": 0}, "mean_difference": 0.113, "mean_absolute_difference_as_percent_of_the_mean_size": 15.4, "mean_absolute_difference_in_changes_between_members_as_percent_of_their_mean_size": 13.3}, "RPBE-D3 against r²SCAN+rVV10": {"on_each_member's_sign": {"agree": 3, "disagree": 0}, "on_each_pair's_order": {"agree": 3, "disagree": 0}, "mean_difference": -0.0133, "mean_absolute_difference_as_percent_of_the_mean_size": 1.8, "mean_absolute_difference_in_changes_between_members_as_percent_of_their_mean_size": 3.3}, "HSE06-D3 against r²SCAN+rVV10": {"on_each_member's_sign": {"agree": 3, "disagree": 0}, "on_each_pair's_order": {"agree": 3, "disagree": 0}, "mean_difference": -0.0833, "mean_absolute_difference_as_percent_of_the_mean_size": 11.3, "mean_absolute_difference_in_changes_between_members_as_percent_of_their_mean_size": 16.7}, "ωB97M-V against r²SCAN+rVV10": {"on_each_member's_sign": {"agree": 3, "disagree": 0}, "on_each_pair's_order": {"agree": 3, "disagree": 0}, "mean_difference": -0.0933, "mean_absolute_difference_as_percent_of_the_mean_size": 12.7, "mean_absolute_difference_in_changes_between_members_as_percent_of_their_mean_size": 26.7}}}]}